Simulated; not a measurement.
{"material": "amorphous As₄₉Se₅₁", "family": "chalcogenide glasses", "design": {"Ge": 0, "As": 49, "Sb": 0, "Si": 0, "Ga": 0, "chalcogens": {"Se": 100}}, "nominal_atomic_percent": {"As": 49, "Se": 51.0}, "method": "One small cell of this glass, which a learned potential quenched from the melt. r²SCAN-D3 in the DFT code relaxed the atoms without spin, in a cell whose volume the potential had set, and HSE06 was run on the result. A gap lies between a cell's highest filled and lowest empty levels at Γ. The gap without tail states leaves about four orbitals per hundred atoms out of each band. The formation energy is from the elements' crystals, with no correction. The quench is many orders of magnitude faster than any real melt's, and the glass has no hydrogen or pores, so a deposited film may be denser or lighter. This composition may crystallise or unmix when it is really melted. In tests r²SCAN-D3 lowered the potential's resting cells by 20 to 75 meV/atom, so the potential's structures are approximate.", "check_against_measurements": "None of these values has been checked against measurements.", "atoms_in_the_cell": {"As": 40, "Se": 42}, "shows_crystalline_order": false, "formation_energy_ev_per_atom": -0.007, "r2scan_gap_ev": 1.259, "r2scan_gap_without_tail_states_ev": 1.658, "hse06_gap_ev": 1.645, "hse06_gap_without_tail_states_ev": 2.123, "relaxation": {"converged": true, "steps": 41, "energy_change_ev": -2.857, "largest_force_left_ev_per_angstrom": 0.047}, "structure_from_the_learned_potential": {"cubic_cell_side_angstrom": 13.492, "positions_angstrom": {"As": [[0.37, 2.33, 13.214], [1.852, 8.683, 10.437], [7.932, 2.38, 5.929], [7.241, 12.145, 11.212], [2.96, 10.59, 5.027], [9.067, 9.098, 2.846], [13.294, 8.32, 8.056], [7.439, 5.581, 6.951], [13.239, 10.855, 8.224], [6.157, 8.207, 9.915], [9.729, 8.673, 8.442], [2.181, 5.887, 12.763], [10.119, 5.942, 3.374], [7.713, 2.584, 12.57], [0.765, 3.865, 5.758], [3.145, 0.379, 4.505], [1.429, 10.595, 13.222], [12.262, 7.957, 5.72], [10.154, 12.322, 9.447], [5.849, 5.155, 0.084], [6.749, 10.218, 8.535], [3.759, 3.983, 12.888], [4.535, 9.98, 1.531], [1.897, 7.073, 3.914], [9.507, 10.39, 0.719], [4.577, 8.396, 13.118], [11.278, 11.182, 6.741], [3.848, 9.418, 7.137], [9.052, 12.757, 1.388], [5.627, 1.399, 11.87], [12.086, 7.257, 2.467], [11.457, 13.248, 0.898], [11.126, 0.965, 8.503], [4.811, 3.774, 5.893], [10.088, 2.365, 2.813], [13.342, 0.918, 9.667], [5.296, 8.379, 3.323], [0.795, 3.214, 9.034], [3.369, 0.98, 1.092], [9.558, 5.368, 0.985]], "Se": [[6.982, 4.34, 4.713], [9.897, 7.771, 6.183], [7.014, 4.642, 11.508], [3.467, 10.173, 11.801], [12.158, 1.656, 11.601], [6.809, 3.222, 1.212], [4.554, 11.244, 8.494], [5.255, 5.11, 7.852], [12.115, 11.232, 10.298], [8.243, 7.047, 9.484], [2.065, 5.882, 6.043], [0.352, 8.632, 12.329], [3.974, 6.417, 2.796], [9.195, 12.518, 3.79], [9.439, 13.058, 11.639], [12.626, 4.09, 7.543], [0.442, 5.695, 2.538], [2.137, 2.446, 7.166], [4.721, 12.018, 4.242], [11.837, 10.864, 1.161], [2.159, 0.881, 12.455], [7.685, 10.702, 3.942], [11.249, 6.926, 0.228], [6.094, 12.923, 13.189], [6.734, 8.906, 12.144], [11.916, 0.788, 3.01], [1.713, 0.064, 2.563], [11.571, 7.49, 9.444], [6.518, 0.498, 9.826], [10.817, 3.313, 0.717], [11.774, 0.038, 6.39], [2.882, 6.52, 10.537], [6.135, 8.926, 6.577], [12.443, 10.208, 4.872], [8.66, 3.685, 7.804], [5.747, 1.679, 6.639], [3.006, 3.34, 1.586], [7.252, 7.68, 2.073], [2.183, 9.61, 1.793], [1.892, 12.473, 6.027], [0.402, 4.441, 12.011], [11.082, 3.988, 4.315]]}}, "structure_relaxed_by_dft": {"cubic_cell_side_angstrom": 13.492, "positions_angstrom": {"As": [[13.382, 2.589, 0.004], [2.061, 8.32, 10.356], [8.253, 3.25, 5.125], [6.956, 12.758, 10.371], [3.291, 10.554, 4.441], [9.34, 8.934, 2.878], [13.099, 7.884, 8.337], [7.331, 5.918, 7.078], [13.123, 10.42, 8.672], [6.085, 8.459, 9.763], [9.697, 8.44, 8.776], [2.158, 5.895, 13.153], [10.195, 5.444, 3.538], [7.12, 2.514, 12.569], [1.321, 3.804, 5.669], [3.349, 0.402, 5.343], [1.009, 10.467, 12.96], [12.163, 7.711, 6.012], [10.144, 12.317, 9.388], [5.739, 4.962, 0.884], [6.96, 9.73, 7.799], [3.661, 3.963, 0.058], [4.315, 10.465, 1.269], [1.806, 7.36, 4.259], [9.933, 9.932, 0.646], [4.79, 8.818, 12.928], [11.538, 11.038, 6.854], [3.401, 10.336, 6.947], [9.206, 12.272, 1.162], [5.014, 1.694, 11.599], [11.971, 7.179, 2.897], [11.531, 12.739, 0.39], [11.342, 0.844, 8.511], [4.943, 3.746, 5.835], [10.221, 2.097, 2.35], [13.467, 0.99, 9.799], [5.027, 9.131, 3.336], [0.482, 3.271, 8.87], [2.901, 0.983, 1.836], [9.384, 5.578, 1.121]], "Se": [[6.614, 5.107, 4.634], [9.812, 7.979, 6.368], [6.635, 4.857, 12.113], [3.36, 10.151, 11.469], [12.056, 1.848, 11.597], [6.562, 2.766, 1.463], [5.342, 11.493, 7.716], [5.438, 4.728, 7.998], [11.696, 10.888, 10.557], [7.938, 6.882, 9.562], [2.082, 6.073, 6.27], [0.226, 8.412, 11.936], [3.919, 6.988, 3.153], [9.626, 12.259, 3.567], [9.156, 13.274, 11.317], [12.68, 3.549, 6.791], [0.53, 5.877, 2.843], [2.403, 2.652, 7.504], [4.814, 12.363, 4.231], [12.299, 10.521, 1.187], [1.574, 0.683, 13.36], [7.947, 10.651, 3.852], [11.353, 6.901, 0.564], [5.624, 12.934, 12.355], [6.838, 9.512, 11.856], [12.142, 0.545, 2.313], [1.485, 0.445, 3.769], [11.339, 6.903, 9.556], [6.32, 1.47, 9.552], [10.361, 3.21, 0.287], [12.173, 13.348, 6.477], [3.182, 6.319, 10.985], [5.817, 8.137, 6.489], [12.961, 9.906, 5.311], [9.013, 3.891, 7.219], [6.321, 1.777, 5.626], [2.661, 3.378, 2.154], [7.703, 7.519, 1.962], [2.103, 9.558, 1.393], [2.257, 12.455, 7.021], [0.578, 4.421, 12.059], [11.698, 3.609, 3.544]]}}, "run_times": ["a learned potential's quench at 0.5 K/ps in LAMMPS, 4 melts to a run, 4 runs (400 atoms): 6,264 to 7,382 s each on 4 vCPUs (AMD EPYC).", "a learned potential's quench of 6 small cells in LAMMPS (81 atoms): 332 s on 4 vCPUs (AMD EPYC).", "r²SCAN-D3 relaxation, 6 runs (81 to 82 atoms): 184 to 358 s each on 16 vCPUs (AMD EPYC, Intel Xeon).", "r²SCAN-D3 single point, 6 runs (81 to 82 atoms): 10 to 24 s each on 16 vCPUs (AMD EPYC, Intel Xeon).", "HSE06 single point, 6 runs (81 to 82 atoms): 26 to 76 s each on 16 vCPUs (AMD EPYC, Intel Xeon)."]}